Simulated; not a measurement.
{"formula": "Nb3PTe3", "space_group": "P6_3/m", "property": "orbital make-up of the electronic states", "method": {"name": "r²SCAN, with Löwdin's projections of the states", "program": "our DFT code", "known_error": "In our tests on 61 crystals, our DFT code and VASP agreed within 0.05 eV on a centre and 1 point on a share nine times in ten, but another choice of orbitals often changes a share by 10 to 60% of itself, and typically moves a centre by 0.1 eV, or by 0.3 for an early metal's d and 0.7 for a metal's p."}, "notes": ["Our DFT code projects the states on free atoms' orbitals, made orthogonal by Löwdin's method, and our own script averages over energy, so counts and shares are approximate.", "A shell's centre is the mean energy of the middle 80% of its filled states, over all its element's atoms, and its marks are the means around their 10% and 90% points. Its count includes its share of the bonds, so a formally empty shell has one too.", "Energies are from the Fermi level, and states are counted down to −17 eV. A shell may have gaps between its marks, so its centre is a mean and needn't be a level. Weight in a distant band can pull a mark far out, and the centre too.", "Densities of states are of both spins, and are converged to about 5%, except beside narrow peaks and in dips. Those at the Fermi level are averaged over about 0.1 eV, so beside a steep edge they take in its tail.", "The rest of the states lies in shells that aren't named, such as most elements' outer s, or in no orbital, as between the atoms. Most metals' empty p shells aren't projected on, so their neighbours' counts and shares take in part of that weight.", "These states are calculated without spin–orbit coupling, which would split Te 5p."], "values": {"filled_shells": {"Nb 4d": {"electrons_per_atom": 4.4, "centre_eV": -2.73, "lower_mark_eV": -7.2, "upper_mark_eV": -0.6}, "P 3p": {"electrons_per_atom": 3.6, "centre_eV": -4.15, "lower_mark_eV": -5.9, "upper_mark_eV": -2.2}, "Te 5s": {"electrons_per_atom": 1.7, "centre_eV": -11.91, "lower_mark_eV": -12.8, "upper_mark_eV": -7.9}, "Te 5p": {"electrons_per_atom": 4.1, "centre_eV": -3.62, "lower_mark_eV": -5.6, "upper_mark_eV": -1.6}}, "states_at_the_fermi_level_per_eV_per_atom": 0.39, "mean_states_per_eV_per_atom_in_ranges_from_the_fermi_level": {"−1.5 to 0 eV": 0.54, "−0.3 to 0 eV": 0.35, "0 to 0.3 eV": 0.38, "0 to 1.5 eV": 0.6}, "shares_at_the_fermi_level_percent": {"Nb 4d": 78, "Te 5p": 15, "P 3p": 3, "Te 5s": 1, "the rest": 3}, "states_at_the_fermi_level_per_eV_per_atom_of_its_element": {"Nb 4d": 0.71, "P 3p": 0.074, "Te 5s": 0.006, "Te 5p": 0.14}}, "structure": {"cell": {"a": 10.415, "c": 3.543}, "sites": [["Nb", "6h", 0.5111, 0.137, 0.25], ["P", "2c", "1/3", "2/3", 0.25], ["Te", "6h", 0.3288, 0.2825, 0.25]], "relaxed_in": "r²SCAN", "starting_structure": "a guess, made by putting other elements into another crystal's structure, and relaxing or resizing it with learned potentials"}, "ground_state": {"method": "r²SCAN", "program": "our DFT code", "energy_above_hull_meV_per_atom": 43, "magnetic_order": "none"}, "notes_on_the_results": {"notes": ["Within 1.5 eV of the Fermi level the density of states, per eV and atom and averaged over about 0.1 eV, is highest (1.13) at +0.70 eV. It stays above half of that from +0.33 to +0.88 eV. Within 1.5 eV of the Fermi level it is lowest (0.31) at −0.15 eV."]}, "run_times": {"this_property": ["Our DFT code, r²SCAN single point with density of states (14 atoms, 160 k-points, 1,216-point k-mesh for the density of states): 34 s on 16 vCPUs (AMD EPYC)."]}}